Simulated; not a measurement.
{"series": "Adsorption of Hf(OMe)4 on H-ended (100) faces", "what_changes": "the semiconductor", "about": "These values are gathered from the members' own records, and the series may have further members that aren't given here. A pair of members is compared in the methods that have both. The methods disagree on it if two put it in opposite orders, each by more than any stated margin, and it's otherwise too close to tell if one is within that margin. Signs are counted likewise. A percentage is null where the mean size is within the margin. Agreement between methods doesn't show that they're right.", "quantities": [{"quantity": "adsorption energy, in eV", "methods_and_checks": ["Plane-wave PAW DFT, with one adsorbate in a periodic slab's cell. A learned potential proposed the poses, r²SCAN+rVV10 relaxed the best, and the other functionals took its lowest structure, which they relaxed again on metals and left as it was elsewhere, so another form may be lower in them. Each value is for the lowest structure found in which the adsorbate stays whole, counted from the clean slab and the free adsorbate, and is negative for binding. A member that reacted in every start, or in effect in its lowest structure, is missing. Reactions weren't searched for and no barrier was calculated, so a member with no remark on a lower product may be only metastable too. Members can also differ in their cell, as each one's coverage shows, and unlike surfaces in their slab's thickness and in how fully they're ended."], "members": [{"member": "diamond(100)-(2×1), with one H on each dimer atom", "note": "1.0 per nm²; no bond to the surface; counted from the monomer, though its vapour can be largely dimers; its class is unchecked against measurements", "r²SCAN+rVV10": -0.57, "rev-vdW-DF2": -0.45, "RPBE-D3": -0.56, "HSE06-D3": -0.58, "ωB97M-V": -0.65}, {"member": "Si(100)-(2×1), with one H on each dimer atom", "note": "0.8 per nm²; no bond to the surface; counted from the monomer, though its vapour can be largely dimers; its class is unchecked against measurements", "r²SCAN+rVV10": -0.49, "rev-vdW-DF2": -0.44, "RPBE-D3": -0.49, "HSE06-D3": -0.59, "ωB97M-V": -0.58}, {"member": "Si₀.₅Ge₀.₅(100)-(2×1), with one H on each dimer atom", "note": "0.8 per nm²; no bond to the surface; counted from the monomer, though its vapour can be largely dimers; the search also met a lower product of a reaction, at -0.62 eV in r²SCAN+rVV10; its class is unchecked against measurements", "r²SCAN+rVV10": -0.55, "rev-vdW-DF2": -0.44, "RPBE-D3": -0.52, "HSE06-D3": -0.63, "ωB97M-V": -0.64}], "agreement": {"margin": 0.05, "all methods": {"on_each_member's_sign": {"agree": 3, "disagree": 0}, "on_each_pair's_order": {"agree": 0, "disagree": 0, "too_close_to_tell": 3}}, "rev-vdW-DF2 against r²SCAN+rVV10": {"on_each_member's_sign": {"agree": 3, "disagree": 0}, "on_each_pair's_order": {"agree": 0, "disagree": 0, "too_close_to_tell": 3}, "mean_difference": 0.0933, "mean_absolute_difference_as_percent_of_the_mean_size": 17.4, "mean_absolute_difference_in_changes_between_members_as_percent_of_their_mean_size": 87.5}, "RPBE-D3 against r²SCAN+rVV10": {"on_each_member's_sign": {"agree": 3, "disagree": 0}, "on_each_pair's_order": {"agree": 1, "disagree": 0, "too_close_to_tell": 2}, "mean_difference": 0.0133, "mean_absolute_difference_as_percent_of_the_mean_size": 2.5, "mean_absolute_difference_in_changes_between_members_as_percent_of_their_mean_size": 37.5}, "HSE06-D3 against r²SCAN+rVV10": {"on_each_member's_sign": {"agree": 3, "disagree": 0}, "on_each_pair's_order": {"agree": 0, "disagree": 0, "too_close_to_tell": 3}, "mean_difference": -0.0633, "mean_absolute_difference_as_percent_of_the_mean_size": 11.8, "mean_absolute_difference_in_changes_between_members_as_percent_of_their_mean_size": 112.5}, "ωB97M-V against r²SCAN+rVV10": {"on_each_member's_sign": {"agree": 3, "disagree": 0}, "on_each_pair's_order": {"agree": 2, "disagree": 0, "too_close_to_tell": 1}, "mean_difference": -0.0867, "mean_absolute_difference_as_percent_of_the_mean_size": 16.1, "mean_absolute_difference_in_changes_between_members_as_percent_of_their_mean_size": 12.5}}}]}